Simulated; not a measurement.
{"formula": "NaNdP2S6", "space_group": "P-1", "property": "effective masses", "method": {"name": "r²SCAN without spin–orbit coupling or phonons, as the bare bands' conductivity masses, averaged over each edge's carriers at 300 K", "program": "Our DFT code and BoltzTraP2 26.3.1", "known_error": "We have no test with 4f electrons in the core, and in our tests against HSE06 with spin–orbit coupling, r²SCAN's mean masses were 8% off for the electrons of 12 semiconductors and 13% off for the holes of nine, which were mostly too light."}, "notes": ["A carrier's mass is the harmonic mean over directions.", "The distance to the next band is the least at one k-point, among the states within 0.1 eV of the edge.", "Real 4f levels, which are left out, can lie within the gap, and then take the place of a band edge.", "Coordinates of k are in the reciprocal axes of the conventional cell.", "The remaining notes are on the crystal's structure and ground state.", "Nd is calculated as trivalent, with its 4f electrons held in the core, so their moment and levels are left out. Its PAW file is pslibrary's, regenerated with an added f projector that was set by agreement with VASP.", "The gap in r²SCAN is usually too narrow, but the 4f levels that are left out, above all Pr's and Tb's, can really lie inside a wide gap, and make the real one narrower still."], "caution": "Some of these results are doubtful; see the notes after them.", "values": {"electron_mass_mₑ": 1.3, "electron_masses_by_direction_mₑ": {"at 13° from [01−1]": 0.97, "at 13° from the normal to the bc plane": 1.3, "at 19° from [011]": 2.0}, "electron_density_of_states_mass_mₑ": 1.4, "effective_density_of_conduction_states_at_300_K_per_cm3": 3.9e+19, "conduction_bottom_at": "zone-boundary point k = (0.5, 0, 0.5)", "distance_to_the_next_conduction_band_eV": 0.31, "hole_mass_mₑ": 2.3, "hole_masses_by_direction_mₑ": {"at 2° from [11−1]": 1.1, "at 15° from [101]": 2.9, "at 15° from [1−10]": 10}, "hole_density_of_states_mass_mₑ": 4.7, "effective_density_of_valence_states_at_300_K_per_cm3": 2.5e+20, "valence_top_at": "Γ", "distance_to_the_next_valence_band_eV": 0.02}, "structure": {"cell": {"a": 7.029, "b": 7.283, "c": 9.271, "alpha": 87.36, "beta": 87.34, "gamma": 87.42}, "sites": [["Na", "2i", 0.0241, 0.0967, 0.2235], ["Nd", "2i", 0.4821, 0.616, 0.2492], ["P", "2i", 0.143, 0.5398, 0.532], ["P", "2i", 0.4358, 0.8934, 0.9366], ["S", "2i", 0.1312, 0.5367, 0.7503], ["S", "2i", 0.1908, 0.7867, 0.4348], ["S", "2i", 0.2082, 0.8056, 0.0585], ["S", "2i", 0.3286, 0.3375, 0.4592], ["S", "2i", 0.356, 0.3119, 0.0621], ["S", "2i", 0.3765, 0.0112, 0.7429]], "relaxed_in": "r²SCAN", "starting_structure": "a guess, made by putting other elements into another crystal's structure, and relaxing or resizing it with learned potentials"}, "ground_state": {"method": "r²SCAN", "program": "our DFT code", "energy_above_hull_meV_per_atom": 0, "magnetic_order_without_4f_moments": "none"}, "notes_on_the_results": {"notes": ["HSE06 puts the valence top at zone-boundary point k = (0.5, 0, 0.5), so the holes' masses may differ from these."]}, "run_times": {"this_property": ["Our DFT code, r²SCAN single point with band energies, 5 runs (20 atoms, 24 k-points): from 14 s (bands at 56 k-points) to 44 s (bands at 320 k-points) on 16 vCPUs (Intel Xeon), summing to 2.6 min.", "BoltzTraP2, band interpolation and Boltzmann transport (20 atoms, 7 bands, 584 irreducible k-points): 5 s on 4 vCPUs (AMD EPYC).", "Together these used 41 vCPU-minutes."]}}